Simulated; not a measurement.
{"material": "P4₂/mnm PbO₂(101) on R-3m LaCuO₂(01-12)", "family": "junctions of semiconductors and insulators", "design": {"substrate": "LaCuO2", "film": "PbO2", "fit": 1}, "method": "Our DFT code. r²SCAN+rVV10 with PAW at 480 eV and a dipole correction, on two stoichiometric slabs that meet at one interface, in vacuum. A metal's slab is about 12 Å thick, and another's about 18 to 22 Å, or less in the densest crystals. The learned potential PET-MAD, with D3, thins the strained film, relaxes each slab's far face, and searches the placings of a few stored endings. It moves a magnetic metal, and some other magnets, only as a whole, and those thin as a usual metal does. For up to three pairs of endings, DFT then relaxes up to 6 Å on each side of the interface, with the rest of the film rigid, and the same atoms of each slab alone. The values are those of the pair with the highest work of separation less the cost of its two cuts, which is the potential's less what the bare slabs gain in DFT. Band edges are the unstrained bulk crystals' in HSE06, plus spin–orbit shifts from r²SCAN in VASP where an element is as heavy as Cu (in a magnet, only with Se, Br, Te or I). They are lined up by the atoms' potentials in each slab's middle, and followed to the interface along any field there. Where a metal's carriers enter r²SCAN's own bands, they are read just behind the relaxed atoms. The crystals were relaxed once beforehand in VASP's r²SCAN+rVV10, and PET-MAD ranked their faces.", "check_against_measurements": {"summary": "The valence offsets were compared with published measurements on 103 pairs, whatever face was measured, and the conduction offsets on 40, many of them derived from measured gaps. They were 0.91 and 0.93 eV off (root mean square). Half of the valence offsets were within 0.38 eV, but 19 missed by over 1 eV, and the worst by 3.9 eV. Sorted afterwards, those with a face that is said to be made neutral by a partly filled plane, or with a warning of a field, did no better than predicting no change, and those with a gap of over 6 eV were about 1.2 eV off. The work and the dipole are unchecked. About a fifth of the library was added after this comparison: most of its magnets, ordered alloys and semimetals, every crystal of over 24 atoms, and those with Pr, Nd or a noble gas.", "properties": {"valence offset": {"bar": "missed, with a mean error in a change of 0.92 eV, against a bar of 0.35 and 1.76 for predicting no change", "least_change_taken_as_resolved": "0.95 eV"}, "conduction offset": {"bar": "missed, with a mean error in a change of 0.70 eV, against a bar of 0.35 and 1.42 for predicting no change", "least_change_taken_as_resolved": "0.95 eV"}}}, "known_limit": "Our DFT code often warns that a k-mesh, which is shifted off Γ, lacks the crystal's symmetry. For 107 bulk crystals with that warning, the HSE06 gaps were within 0.1 eV of VASP's. Its effect on the slabs is untested.", "no_result": "PbO₂ has no gap in HSE06 with spin–orbit coupling.", "run_times": ["r²SCAN+rVV10 potentials and edges of a bulk crystal in our DFT code, 2 runs (4 to 6 atoms): 9 to 19 s each on 16 vCPUs (Intel Xeon).", "HSE06 band edges of a bulk crystal in our DFT code, 2 runs (4 to 6 atoms): 7 to 9 s each on 16 vCPUs (AMD EPYC).", "structure search with the learned potential PET-MAD and D3 (240 atoms): 708 s on 16 vCPUs (AMD EPYC)."]}